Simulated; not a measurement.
{"reaction": "Si(CH3)2(N(CH3)2)2 + Si(OH)(NH2)3 → Si(CH3)2(N(CH3)2)(OSi(NH2)3) + HN(CH3)2", "site": "Si(OH)(NH2)3 stands for a silanol on nitride. The surface is silicon nitride.", "what": "Exchange. It breaks Si–N and H–O, and makes Si–O and H–N.", "about": "In area-selective deposition, unwanted growth often starts at a few sites or flaws of the surface that should stay bare. This is one first reaction at such a site, of a precursor, a fragment of one, an inhibitor, a co-reactant or a by-product. The second reactant is a small molecule that stands for one site of a surface, and its other groups only cap the bonds that would go on into the solid. It's free in the gas, so it lacks the solid's stiffness, crowding and neighbouring sites, and a cap that bends round and binds can set a value or a trend. Each molecule is taken as a monomer, though some dimerise, as many of Al's do. The entropies and rates are those of two free molecules, so they don't give a chance of sticking to a surface. The reaction was listed by rule, so the same pair may react faster in another way, and its molecules may never have been made. A complex may be held by a cap, and needn't be the lowest. Formulas show which atoms were joined at the start, and no multiple bonds.", "method": {"program": "PySCF 2.15.1, in Gaussian basis sets with density fitting. Elements beyond Kr have scalar-relativistic core potentials, and lighter ones no relativity.", "search": "The learned potential OrbMol-v2 searched each molecule's shapes, conformers and spins. It sought the path from random guesses with the bonds half made, and by drawing the free molecules together, and followed each saddle down on both sides. Isomers of one complex are taken to interconvert freely.", "structures": "The lowest few forms of each molecule and the lowest path's saddles were relaxed in ωB97X-D3(BJ), in def2-TZVP with def2-SVP on C and H. So were that path's intermediates, and the reactants' complex and the deepest one where the potential binds them by over 34 kJ/mol, in one whole spin. That functional also gave the harmonic vibrations (by finite differences), the dipoles, the Mayer bond orders and the Hirshfeld charges, whose free atoms are spherical, spin-restricted Hartree–Fock ones.", "energies": "Single points on those structures in def2-TZVPD, with no counterpoise correction. ωB97M-V is the main method, and each molecule has the spin that is lowest in it. Open shells are unrestricted, and so is a singlet saddle, pair's complex or molecule with a partly filled d shell, where ωB97X-D3(BJ) finds that lower. Those states were tested for stability only in that functional, from which the others start. The d⁰ molecules of Cr, Ru and Os were tested too, unless a doubt says otherwise, but are taken as open shells only where all four functionals prefer that by 8 kJ/mol or more, since exact exchange favours it. Other singlet molecules are restricted and untested. r²SCAN has no exact exchange, and usually puts barriers too low. Spin–orbit coupling is left out, but for the levels of free O, OH and halogen atoms, which are from separate first-order PBE0 runs in our DFT code.", "thermal_terms": "Ideal gases at 1 bar, of rigid rotors with unscaled harmonic vibrations, each in one conformer. The entropy of modes under about 100 cm⁻¹ is damped by Grimme's formula. All the methods share these terms.", "rates": "Transition-state theory from the free reactants over each saddle, with Eckart's tunnelling. That is in series with their meeting, as hard spheres 5 Å across, and with the products' parting, by detailed balance with such a meeting (or for a single product, with its falling apart at kT/h). They're forward rates, in the limit of high pressure, with any complex in a steady state. An error of 10 kJ/mol changes one eightfold at 300 °C. The shared entropies' error can be tenfold too, and isn't in the spread."}, "known_errors": ["Against measurements on small molecules, ωB97M-V missed three of our five marks. Its reaction enthalpies are off by 7 kJ/mol on average (8%) in 27 cases with no transition metal, which passed, and by 20 (24%) in 14 with one, which missed. Its 16 rates of abstraction are off threefold on average, which passed. Its 12 other rates are off twentyfold, and their changes between like cases by 106%, which missed. The worst are its only two of transition metals: Ti(NMe2)4 with NH3 is ten million times too slow, for no known reason, and Fe(CO)4 with H2, which changes spin, 20,000 times too fast. Its 20 activation energies are off by 7 kJ/mol (42%), which missed. In that order CCSD(T), which lacks that Ti case, is off by 6%, 16%, elevenfold, eightfold and 21%. Four more cases have no calculated rate. Nearly all the rates are of silanes and germanes, and none is of Mo, W, Ru, Rh or Ir, nor of an exchange between centres, a silylation, an addition to an oxo or a transfer of O.", "In 47 random cases with a rate, most of them small, a separate search from other random starts gave one over ten times higher in 1 (2%), by 300,000 times, and over ten times lower in 2.", "DFT refines only the potential's lowest saddle for a stage, unless that fails. ", "No site's model was checked against a measurement on a surface. So a small difference between two sites may be chance."], "molecules": {"Si(CH3)2(N(CH3)2)2": {"spin": "singlet", "reacting_bonds": ["Si–N 1.73 Å, order 1.09"], "charges_e": ["Si +0.43"], "dipole_D": 0.1, "symmetry_number": 2}, "Si(OH)(NH2)3": {"spin": "singlet", "reacting_bonds": ["H–O 0.96 Å, order 0.94"], "dipole_D": 1.44, "symmetry_number": 1}, "Si(CH3)2(N(CH3)2)(OSi(NH2)3)": {"spin": "singlet", "reacting_bonds": ["Si–O 1.64 Å, order 1.13"], "charges_e": ["Si +0.47"], "dipole_D": 1.14, "symmetry_number": 1}, "HN(CH3)2": {"spin": "singlet", "reacting_bonds": ["H–N 1.01 Å, order 0.98"], "dipole_D": 1.07, "symmetry_number": 1}}, "reaction_enthalpy_at_298_K_kJ_mol": {"ωB97M-V": -68.1, "PW6B95-D3(BJ)": -69.6, "PBE0-D3(BJ)": -66.1, "r²SCAN-D4": -70.2, "range": "4.1 kJ/mol, 6% of their mean size", "signs": "agree"}, "of_which_zero_point_kJ_mol": 3.8, "reaction_entropy_at_298_K_J_mol_K": -12.3, "ωB97M-V_reaction_free_energy_at_1_bar_kJ_mol": {"100 °C": -63.3, "200 °C": -61.5, "300 °C": -59.5, "400 °C": -57.4}, "paths": [{"whole_spin": "singlet", "tries": 224, "path": "The lowest found. A lower one may exist.", "stages": [{"saddle_between": "the reactants' complex and the products' complex, by descents on the potential, whose saddle is like this one", "imaginary_mode_cm-1": "144i", "enthalpy_over_the_free_reactants_at_298_K_kJ_mol": {"ωB97M-V": 52.3, "PW6B95-D3(BJ)": 53.1, "PBE0-D3(BJ)": 53.6, "r²SCAN-D4": 51.7, "range": "1.9 kJ/mol, 4% of their mean size", "signs": "agree"}, "of_which_zero_point_kJ_mol": 11.6, "entropy_at_298_K_J_mol_K": -220.7, "parting": ["Si–N 1.90 Å, order 0.73", "H–O 1.56 Å, order 0.18"], "forming": ["Si–O 2.35 Å, order 0.30", "H–N 1.06 Å, order 0.79"], "charge_on_the_first_reactants_atoms_e": 0.31, "structure_Å": "C 0.00 0.00 0.00; H 0.39 -0.84 0.61; H -0.71 0.56 0.62; H 0.86 0.67 -0.20; N -0.62 -0.45 -1.23; C 0.33 -1.16 -2.07; H -0.15 -1.54 -2.98; H 0.79 -2.03 -1.54; H 1.16 -0.50 -2.38; Si -2.35 -0.39 -1.50; C -2.87 1.19 -0.67; H -2.03 1.91 -0.65; H -3.70 1.63 -1.25; H -3.24 1.04 0.35; C -2.53 -0.59 -3.34; H -2.78 -1.62 -3.64; H -1.64 -0.26 -3.89; H -3.39 0.03 -3.65; N -2.85 -1.99 -0.58; C -2.05 -3.17 -0.92; H -2.53 -4.08 -0.53; H -1.97 -3.25 -2.02; H -1.05 -3.07 -0.49; C -2.99 -1.80 0.88; H -3.76 -1.04 1.06; H -2.03 -1.49 1.31; H -3.30 -2.75 1.34; N -6.30 1.32 -1.81; H -7.13 1.84 -1.59; H -6.13 1.34 -2.81; Si -5.99 -0.19 -1.00; N -7.22 -1.42 -1.04; H -8.17 -1.17 -0.82; H -7.20 -2.04 -1.84; N -5.95 0.26 0.68; H -6.48 -0.27 1.35; H -5.85 1.22 0.95; O -4.66 -0.81 -1.64; H -3.83 -1.97 -0.99"}], "lowest_complexes_found": [{"what": "the products' complex", "enthalpy_over_the_free_reactants_at_298_K_kJ_mol": {"ωB97M-V": -98.1, "PW6B95-D3(BJ)": -95.8, "PBE0-D3(BJ)": -99.1, "r²SCAN-D4": -101.2, "range": "5.4 kJ/mol, 5% of their mean size", "signs": "agree"}, "entropy_at_298_K_J_mol_K": -178.7, "parting": ["Si–N 4.08 Å, order 0.00", "H–O 3.45 Å, order 0.00"], "forming": ["Si–O 1.64 Å, order 1.15", "H–N 1.02 Å, order 0.94"], "charge_on_the_first_reactants_atoms_e": 0.11}, {"what": "the reactants' complex", "enthalpy_over_the_free_reactants_at_298_K_kJ_mol": {"ωB97M-V": -35.6, "PW6B95-D3(BJ)": -31.9, "PBE0-D3(BJ)": -37.0, "r²SCAN-D4": -37.2, "range": "5.3 kJ/mol, 15% of their mean size", "signs": "agree"}, "entropy_at_298_K_J_mol_K": -187.1, "parting": ["Si–N 1.76 Å, order 0.93", "H–O 0.98 Å, order 0.87"], "forming": ["Si–O 3.89 Å, order 0.00", "H–N 1.84 Å, order 0.09"], "charge_on_the_first_reactants_atoms_e": 0.09}]}], "rates": {"°C": [100, 200, 300, 400], "log10_rate_constant_cm3_per_molecule_and_s": {"ωB97M-V": [-25.3, -23.6, -22.5, -21.7], "PW6B95-D3(BJ)": [-25.4, -23.7, -22.6, -21.8], "PBE0-D3(BJ)": [-25.5, -23.8, -22.6, -21.8], "r²SCAN-D4": [-25.2, -23.6, -22.5, -21.7], "range": [0.3, 0.2, 0.1, 0.1]}, "ωB97M-V_log10_chance_per_collision": [-15.8, -14.2, -13.1, -12.3], "ωB97M-V_limited_at_300_°C_by": "a saddle", "ωB97M-V_tunnelling_factor_at_the_highest_saddle": [1.0, 1.0, 1.0, 1.0]}, "doubts": ["Some of these results are doubtful; see the notes after them."], "notes_on_the_results": {"doubts": ["On the potential the singlet saddle's descent towards the products stops in a strained form, about 89 kJ/mol over them. The way between the two wasn't sought, so the barrier may be higher."]}, "run_times": ["search over shapes, conformers and spins, with the learned potential OrbMol-v2, 2 runs (27 to 29 atoms): 131 to 318 s each on 16 vCPUs (AMD EPYC).", "ωB97X-D3(BJ) relaxations and vibrations, and single points in four functionals, in PySCF, 2 runs (12 to 27 atoms): 212 to 2,065 s each on 8 vCPUs (AMD EPYC).", "search over shapes, conformers and spins, with the learned potential OrbMol-v2, 2 runs (10 to 12 atoms): 25 s each on 4 vCPUs (AMD EPYC, Intel Xeon).", "ωB97X-D3(BJ) relaxations and vibrations, and single points in four functionals, in PySCF (29 atoms): 3,519 s on 16 vCPUs (AMD EPYC).", "ωB97X-D3(BJ) relaxations and vibrations, and single points in four functionals, in PySCF (10 atoms): 95 s on 4 vCPUs (AMD EPYC).", "search for a reaction's path, with the learned potential OrbMol-v2, 2 runs (39 atoms): 3,053 to 3,293 s each on 16 vCPUs (AMD EPYC).", "ωB97X-D3(BJ) saddle search and vibrations, and single points in four functionals, in PySCF (39 atoms): 2,742 s on 32 vCPUs (AMD EPYC).", "ωB97X-D3(BJ) relaxation of a complex, its vibrations, and single points in four functionals, in PySCF, 2 runs (39 atoms): 3,631 to 3,806 s each on 32 vCPUs (AMD EPYC)."]}